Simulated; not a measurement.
{"series": "Adsorption of compounds of Ta on β-Si₃N₄(0001) with 6.0 OH and 6.0 NH per nm²", "what_changes": "the ligands", "about": "These values are gathered from the members' own records, and the series may have further members that aren't given here. A pair of members is compared in the methods that have both. The methods disagree on it if two put it in opposite orders, each by more than any stated margin, and it's otherwise too close to tell if one is within that margin. Signs are counted likewise. A percentage is null where the mean size is within the margin. Agreement between methods doesn't show that they're right.", "quantities": [{"quantity": "adsorption energy, in eV", "methods_and_checks": ["Plane-wave PAW DFT, with one adsorbate in a periodic slab's cell. A learned potential proposed the poses, r²SCAN+rVV10 relaxed the best, and the other functionals took its lowest structure, which they relaxed again on metals and left as it was elsewhere, so another form may be lower in them. Each value is for the lowest structure found in which the adsorbate stays whole, counted from the clean slab and the free adsorbate, and is negative for binding. A member that reacted in every start, or in effect in its lowest structure, is missing. Reactions weren't searched for and no barrier was calculated, so a member with no remark on a lower product may be only metastable too. Members can also differ in their cell, as each one's coverage shows, and unlike surfaces in their slab's thickness and in how fully they're ended."], "members": [{"member": "TaCl5", "note": "0.7 per nm²; Ta bonded to the surface's O at 2.00 Å, hydrogen-bonded, with 1 O–H bond of the slab opened; counted from a metastable form of the clean slab; its class is unchecked against measurements", "r²SCAN+rVV10": -1.48, "rev-vdW-DF2": -1.21, "RPBE-D3": -1.13, "HSE06-D3": -1.6, "ωB97M-V": -1.6}, {"member": "Ta(NMe2)5", "note": "0.7 per nm²; hydrogen-bonded; counted from a metastable form of the clean slab; the search also met a lower product of a reaction, at -1.33 eV in r²SCAN+rVV10; its class is unchecked against measurements", "r²SCAN+rVV10": -0.89, "rev-vdW-DF2": -0.77, "RPBE-D3": -0.83, "HSE06-D3": -0.96, "ωB97M-V": -0.92}, {"member": "Ta(NtBu)(NEt2)3", "note": "0.7 per nm²; hydrogen-bonded; counted from a metastable form of the clean slab; the search also met a lower product of a reaction, at -1.42 eV in r²SCAN+rVV10; its class is unchecked against measurements", "r²SCAN+rVV10": -1.22, "rev-vdW-DF2": -1.07, "RPBE-D3": -1.11, "HSE06-D3": -1.27, "ωB97M-V": -1.24}], "agreement": {"margin": 0.05, "all methods": {"on_each_member's_sign": {"agree": 3, "disagree": 0}, "on_each_pair's_order": {"agree": 2, "disagree": 0, "too_close_to_tell": 1}}, "rev-vdW-DF2 against r²SCAN+rVV10": {"on_each_member's_sign": {"agree": 3, "disagree": 0}, "on_each_pair's_order": {"agree": 3, "disagree": 0}, "mean_difference": 0.18, "mean_absolute_difference_as_percent_of_the_mean_size": 15.0, "mean_absolute_difference_in_changes_between_members_as_percent_of_their_mean_size": 25.4}, "RPBE-D3 against r²SCAN+rVV10": {"on_each_member's_sign": {"agree": 3, "disagree": 0}, "on_each_pair's_order": {"agree": 2, "disagree": 0, "too_close_to_tell": 1}, "mean_difference": 0.173, "mean_absolute_difference_as_percent_of_the_mean_size": 14.5, "mean_absolute_difference_in_changes_between_members_as_percent_of_their_mean_size": 49.2}, "HSE06-D3 against r²SCAN+rVV10": {"on_each_member's_sign": {"agree": 3, "disagree": 0}, "on_each_pair's_order": {"agree": 3, "disagree": 0}, "mean_difference": -0.08, "mean_absolute_difference_as_percent_of_the_mean_size": 6.7, "mean_absolute_difference_in_changes_between_members_as_percent_of_their_mean_size": 11.9}, "ωB97M-V against r²SCAN+rVV10": {"on_each_member's_sign": {"agree": 3, "disagree": 0}, "on_each_pair's_order": {"agree": 3, "disagree": 0}, "mean_difference": -0.0567, "mean_absolute_difference_as_percent_of_the_mean_size": 4.7, "mean_absolute_difference_in_changes_between_members_as_percent_of_their_mean_size": 16.9}}}]}